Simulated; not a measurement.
{"film": "amorphous In–Ga–Zn oxide (In:Ga:Zn = 2:3:1)", "defect": "one added Cl", "series": "Added Cl atoms in amorphous In–Ga–Zn oxide (In:Ga:Zn = 2:3:1), from site to site", "method": "Plane-wave PAW DFT in our DFT code, at the one k-point (¼, ¼, ¼) and at the film's own fixed lattice. r²SCAN found the structures, with the middle of a smooth cutoff at 330 eV in the searches and then at 540 eV. HSE06, DD-PBE0 and HISS are single points at those structures, at 510 eV. DD-PBE0 has 1/ε∞ = 0.282 of exact exchange, by the film's calculated ε∞, and HISS is a double range-separated hybrid. An even number of electrons was relaxed without spin, and then tested for a lower magnetic state in r²SCAN, but not in the hybrids. \"HSE06, relaxed\" is no single point, but has each structure converged again in HSE06. At each charge DFT relaxed starting structures about the site. Where a first round of those gave a form of the wanted sort, with an even number of electrons, a learned potential proposed more. The lowest form of that sort was taken, which needn't be the lowest in the cell. Where hops were searched, it then settled, step by step, into any lower minimum that it reaches with its charge kept, either over less than 0.2 eV or, if that minimum is no hop away, by a way no higher than its lowest hop. The film wasn't annealed about it. Only the ion Cl⁻ was searched, between the film's atoms or in the place of an O that it pushes out. The first starts lay within about 3.5 Å of the chosen O, and were followed wherever they relaxed to. A hop moves the defect by over 1.5 Å, or changes which anions are bonded to each other. It keeps its charge all the way, and in r²SCAN has a barrier back of at least 0.15 eV. Ways on which the charge leaves for a band weren't aimed at, and don't count. A move of under 2.5 Å counts only if the ion both loses a metal and gains one. Changing places with an O was hardly searched. A hop may only cross the void that it's in, and leaving that can take several times as much, so the lowest doesn't show how mobile it is. A hop's barrier is r²SCAN's highest saddle over the start, with no zero-point energy or correction for images. Where it has several, those within 0.1 eV of that one were tested too, and some lower ones, as where its prefactor is large. Its rate adds the waiting time over any of them that lengthens the wait by a quarter or more in some method. An untested one may still be the slowest. A rate is along that one way, and counts no time in any minimum but the start. A hop's end may fall further. A single hop may be undone, so these aren't the activation energies of diffusion. Climbing-image nudged elastic bands (NEBs) ran towards the likeliest neighbouring minima. A saddle was sought at each hump, and any that converged was relaxed down both sides, until saddles, or NEBs with no hump, joined the two ends, or a few rounds had run. The lowest hops found are given, with each sort of end in turn. Rates are from harmonic transition-state theory with quantum modes and no thermal expansion, times Skodje and Truhlar's tunnelling factor for a parabolic barrier. A prefactor is one saddle's rate divided by exp(−barrier/kT), so it includes the zero-point energy, which the barrier leaves out. Every method's rate has r²SCAN's prefactor, in which any other mode within 15 cm⁻¹ of zero counts as 15. The modes are the whole cell's, at the lower cutoff. Structures and charges are r²SCAN's. A way that was still unjoined after a few rounds of NEBs was dropped, unless those put it under every joined hop, in which case more were run. In, Ga and Zn count as bonded to O, F or N within 2.65, 2.35 and 2.5 Å, and to Cl within 0.35 more. Two anions are bonded within 2.1 Å, or 2.3 with Cl. A metal's count of O leaves out an added O₂. Its bond to O is broken or made if it passes that length by 0.15 Å on both sides.", "film's_making": "The film is modelled by 8 cubic, periodic and stoichiometric cells of 174 atoms, with no surface and no hydrogen of their own. A learned potential cooled each from a melt, at 10 K/ps from 1,900 to 700 K, at no pressure. r²SCAN relaxed the cells to zero pressure, though a cube keeps a shear stress of about 1 GPa, and aged them: it put a vacancy (neutral, and +2) or a proton at each O, or a hydride beside each metal atom, relaxed, undid that and relaxed again, and kept any form that was over 0.04 eV lower with no O–O or metal–metal bond. A wider search can still find lower ones. A sputtered or ALD film isn't made so, and its structure may differ.", "known_errors": "At 14 sites of seven such defects in two compositions, r²SCAN's search was repeated with about twice the starts and paths. Two, of F and Cl in an O's place, found lower starts and hadn't ended. Of the others' 14 lowest barriers, eight stayed within 0.05 eV, and six fell, by 3 to 23%, so a lower hop is often missed. Converged again in cells four times as large, in r²SCAN at the lower cutoff, 13 barriers moved by 0.06 eV (root mean square; 4% of their mean), and one of them by about 20%. Another, which moves 26 atoms, didn't converge there. At the same structures, 94 r²SCAN barriers, none of them O₂'s, differed in VASP by 0.05 eV (root mean square; 4% of their mean), and the oxide ion's by 9%. Against the RPA at the same structures, 131 barriers of F, Cl, N₂ and the oxide ion differed by 8% in r²SCAN, 4% in HSE06, 5% in DD-PBE0 and 14% in HISS (root mean squares, over their mean of 1.3 eV). These defects' prefactors weren't tested, and nor was the harmonic approximation.", "lab_check": "We know of no measured barrier or rate that is surely this defect's, so these values are unchecked.", "cell": {"atoms": "In24 Ga36 Zn12 O102", "side_Å": 13.04, "film's_density_g/cm³": 5.81}, "site": "cell 4, site 168, an O that was chosen at random, apart from its cell's others", "charges": [{"charge": "−1", "start": {"it_is": "a chloride ion", "its_anions": [{"atom": "Cl", "its_metals_(and_how_many_O_each_has)": "In at 2.62 Å (5 O), Ga at 2.66 Å (4 O), In at 2.69 Å (5 O), In at 2.72 Å (4 O)", "Bader_charge_e": -0.68}]}, "search": "21 relaxations at neighbouring places, 30 NEBs and 28 saddles, some of which may be the same", "hops": [{"hop": "Cl moves to another place", "its_move_Å": 3.81, "its_metals": {"kept": "none", "lost": "In3Ga", "gained": "InZn"}, "saddles_on_the_way": 3, "film's_change": {"furthest_move": "Cl by 3.81 Å", "move_over_0.5_Å": "1 Cl, 4 O and 2 In", "bonds_broken": "5 In–O and 1 Ga–O", "bonds_made": "3 In–O"}, "saddle": {"its_unstable_mode_moves_most": "Cl", "its_anions": [{"atom": "Cl", "its_metals_(and_how_many_O_each_has)": "In at 2.48 Å (5 O), Ga at 2.60 Å (4 O)", "Bader_charge_e": -0.68}], "atoms_within_3.5_Å_of_the_moving_Cl_xyz": "Cl 0.00 0.00 0.00; In 0.63 0.21 2.39; Ga 1.55 2.06 -0.26; O 2.21 1.16 1.28; O -1.49 -2.40 0.06; Zn -1.87 -1.46 -1.60; O -2.20 0.41 -1.80; O 0.76 2.05 -1.93; Zn -1.85 -1.68 1.75; Zn -0.74 1.25 -2.83; O -1.37 -0.26 2.92; In 0.22 -3.27 -0.51; Ga 3.34 -0.22 0.80; O 0.55 3.37 0.62", "imaginary_wavenumber_cm⁻¹": 65}, "end": {"it_is": "a chloride ion", "its_anions": [{"atom": "Cl", "its_metals_(and_how_many_O_each_has)": "In at 2.53 Å (5 O), Zn at 2.66 Å (4 O)", "Bader_charge_e": -0.69}]}, "end_over_the_start_eV": {"r²SCAN": 1.09, "HSE06": 1.05, "DD-PBE0": 1.06, "HISS": 1.07, "HSE06, relaxed": 1.04}, "barrier_eV": {"r²SCAN": 1.3, "HSE06": 1.29, "DD-PBE0": 1.3, "HISS": 1.35, "HSE06, relaxed": 1.28}, "barrier's_range_across_methods": {"eV": 0.07, "percent_of_their_mean": 5}, "zero-point_change_eV": 0.01, "rates": {"100 °C": {"prefactor_THz": 2.3, "log10_of_the_rate_per_second": {"r²SCAN": -5.2, "HSE06": -5.1, "DD-PBE0": -5.2, "HISS": -5.9, "HSE06, relaxed": -5.0}, "range_in_decades": 0.9}, "250 °C": {"prefactor_THz": 2.5, "log10_of_the_rate_per_second": {"r²SCAN": -0.1, "HSE06": 0.0, "DD-PBE0": -0.1, "HISS": -0.6, "HSE06, relaxed": 0.0}, "range_in_decades": 0.7}, "400 °C": {"prefactor_THz": 2.6, "log10_of_the_rate_per_second": {"r²SCAN": 2.7, "HSE06": 2.8, "DD-PBE0": 2.7, "HISS": 2.3, "HSE06, relaxed": 2.8}, "range_in_decades": 0.5}}}, {"hop": "Cl moves to another place", "its_move_Å": 2.63, "its_metals": {"kept": "In2", "lost": "InGa", "gained": "In"}, "saddles_on_the_way": 5, "film's_change": {"furthest_move": "O by 3.04 Å", "move_over_0.5_Å": "8 O, 1 Cl, 3 Ga and 2 In", "bonds_broken": "3 In–O and 3 Ga–O", "bonds_made": "5 In–O and 4 Ga–O"}, "saddle": {"its_unstable_mode_moves_most": "Cl", "its_anions": [{"atom": "Cl", "its_metals_(and_how_many_O_each_has)": "In at 2.48 Å (4 O), In at 2.54 Å (5 O), In at 2.84 Å (5 O)", "Bader_charge_e": -0.66}], "atoms_within_3.5_Å_of_the_moving_Cl_xyz": "Cl 0.00 0.00 0.00; In -2.14 -0.76 1.01; In 0.97 -2.35 0.06; O -0.45 2.75 0.19; In 1.53 2.34 0.49; O 1.47 1.74 -1.72; O -0.93 -2.51 1.14; O 2.31 -1.36 -1.17; In -0.61 2.31 -1.96; Ga 2.12 0.05 -2.32; O -2.73 1.23 1.18; O 2.55 -1.83 1.49", "imaginary_wavenumber_cm⁻¹": 51}, "end": {"it_is": "a chloride ion", "its_anions": [{"atom": "Cl", "its_metals_(and_how_many_O_each_has)": "In at 2.56 Å (4 O), In at 2.57 Å (5 O), In at 2.79 Å (5 O)", "Bader_charge_e": -0.68}]}, "end_over_the_start_eV": {"r²SCAN": 1.32, "HSE06": 1.32, "DD-PBE0": 1.3, "HISS": 1.24, "HSE06, relaxed": 1.32}, "barrier_eV": {"r²SCAN": 1.73, "HSE06": 1.71, "DD-PBE0": 1.69, "HISS": 1.65, "HSE06, relaxed": 1.71}, "barrier's_range_across_methods": {"eV": 0.09, "percent_of_their_mean": 5}, "zero-point_change_eV": 0.03, "rates": {"100 °C": {"prefactor_THz": 3.0, "log10_of_the_rate_per_second": {"r²SCAN": -11.0, "HSE06": -10.6, "DD-PBE0": -10.4, "HISS": -9.8, "HSE06, relaxed": -10.6}, "range_in_decades": 1.2}, "250 °C": {"prefactor_THz": 3.5, "log10_of_the_rate_per_second": {"r²SCAN": -4.2, "HSE06": -3.9, "DD-PBE0": -3.8, "HISS": -3.3, "HSE06, relaxed": -3.9}, "range_in_decades": 0.9}, "400 °C": {"prefactor_THz": 3.8, "log10_of_the_rate_per_second": {"r²SCAN": -0.4, "HSE06": -0.2, "DD-PBE0": -0.1, "HISS": 0.3, "HSE06, relaxed": -0.2}, "range_in_decades": 0.7}}, "notes": ["Much of the cell rearranges on the way, so its barrier and prefactor may depend strongly on the cell's size."]}], "barriers_of_the_other_hops_that_were_found,_in_r²SCAN_at_the_lower_cutoff_eV": [1.98, 2.31, 2.36, 2.56, 2.77]}], "note_on_the_runs": "A run of rough relaxations has up to four, with the time of all and the steps of the longest.", "run_times": ["rough r²SCAN relaxations of a search, in our DFT code, 6 runs (175 atoms): 128 to 798 s each on 4 vCPUs (AMD EPYC, AMD EPYC 9755, Intel Xeon).", "rough r²SCAN bands, with their saddles and descents, in our DFT code, 30 runs (175 atoms): 434 to 4,104 s each on 4 vCPUs (AMD EPYC, AMD EPYC 9755, Intel Xeon).", "r²SCAN saddle search and single point, in our DFT code, 2 runs (175 atoms): 371 to 455 s each on 8 vCPUs (Intel Xeon).", "single points in HSE06, DD-PBE0, HISS, with the search for lower states, in our DFT code, 4 runs (175 atoms): 42 to 50 s each on one H100.", "HSE06 saddle search and single point, in our DFT code, 2 runs (175 atoms): 29 to 30 s each on one H100.", "r²SCAN relaxation and single point, in our DFT code, 2 runs (175 atoms): 314 s each on 8 vCPUs (Intel Xeon).", "HSE06 relaxation and single point, in our DFT code, 2 runs (175 atoms): 24 to 25 s each on one H100.", "the whole cell's rough r²SCAN force constants, by finite differences, in our DFT code, 3 runs (175 atoms): 12,736 to 15,432 s each on 4 vCPUs (AMD EPYC).", "the whole cell's rough r²SCAN force constants, by finite differences, in our DFT code (175 atoms): 188 s on one H100.", "single points in r²SCAN, HSE06, DD-PBE0, HISS, with the search for lower states, in our DFT code, 2 runs (175 atoms): 43 to 46 s each on one H100."]}